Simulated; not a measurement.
{"series": "Domain walls in MgTe, on its own relaxed lattice", "what_changes": "the wall", "about": "These values are gathered from the members' own records, and the series may have further members that aren't given here. A pair of members is compared in the methods that have both. The methods disagree on it if two put it in opposite orders, each by more than any stated margin, and it's otherwise too close to tell if one is within that margin. Signs are counted likewise. A percentage is null where the mean size is within the margin. Agreement between methods doesn't show that they're right.", "quantities": [{"quantity": "the wall's energy, in mJ/m²", "methods_and_checks": ["Plane-wave PAW DFT at 0 K in the DFT code. r²SCAN+rVV10, r²SCAN and PBEsol each have their own structures, and the LDA and HSE06 are single points on the first's, scaled to their own lattices. No directly measured wall energy was found to check these against."], "members": [{"member": "180° wall on (10-10), the zigzag inversion boundary IDB*", "r²SCAN+rVV10": 72.4, "r²SCAN": 65.2, "PBEsol": 63.7, "LDA": 71.4, "HSE06": 63.1}, {"member": "180° wall on (11-20), the armchair inversion boundary", "r²SCAN+rVV10": 86.1, "r²SCAN": 77.3, "PBEsol": 75.9, "LDA": 84.7, "HSE06": 74.5}, {"member": "180° wall on (21-30), an IDB* with a kink every 2½ cells, whose step moves those kinks", "r²SCAN+rVV10": 83.9, "r²SCAN": 75.4, "PBEsol": 73.8, "LDA": 82.6, "HSE06": 72.6}, {"member": "180° wall on (31-40), an IDB* with a kink every 3½ cells, whose step moves those kinks", "r²SCAN+rVV10": 81.8, "r²SCAN": 73.5, "PBEsol": 72.0, "LDA": 80.5, "HSE06": 70.9}], "agreement": {"margin": 2.0, "all methods": {"on_each_member's_sign": {"agree": 4, "disagree": 0}, "on_each_pair's_order": {"agree": 4, "disagree": 0, "too_close_to_tell": 2}}, "r²SCAN against r²SCAN+rVV10": {"on_each_member's_sign": {"agree": 4, "disagree": 0}, "on_each_pair's_order": {"agree": 4, "disagree": 0, "too_close_to_tell": 2}, "mean_difference": -8.2, "mean_absolute_difference_as_percent_of_the_mean_size": 10.1, "mean_absolute_difference_in_changes_between_members_as_percent_of_their_mean_size": 11.6}, "PBEsol against r²SCAN+rVV10": {"on_each_member's_sign": {"agree": 4, "disagree": 0}, "on_each_pair's_order": {"agree": 5, "disagree": 0, "too_close_to_tell": 1}, "mean_difference": -9.7, "mean_absolute_difference_as_percent_of_the_mean_size": 12.0, "mean_absolute_difference_in_changes_between_members_as_percent_of_their_mean_size": 11.1}, "LDA against r²SCAN+rVV10": {"on_each_member's_sign": {"agree": 4, "disagree": 0}, "on_each_pair's_order": {"agree": 6, "disagree": 0}, "mean_difference": -1.25, "mean_absolute_difference_as_percent_of_the_mean_size": 1.5, "mean_absolute_difference_in_changes_between_members_as_percent_of_their_mean_size": 2.8}, "HSE06 against r²SCAN+rVV10": {"on_each_member's_sign": {"agree": 4, "disagree": 0}, "on_each_pair's_order": {"agree": 4, "disagree": 0, "too_close_to_tell": 2}, "mean_difference": -10.8, "mean_absolute_difference_as_percent_of_the_mean_size": 13.3, "mean_absolute_difference_in_changes_between_members_as_percent_of_their_mean_size": 16.9}}}, {"quantity": "the barrier to one step of the whole wall, in mJ/m²", "methods_and_checks": ["Plane-wave PAW DFT at 0 K in the DFT code. r²SCAN+rVV10, r²SCAN and PBEsol each have their own structures, and the LDA and HSE06 are single points on the first's, scaled to their own lattices. These barriers are for a periodic cell, and none has been checked against a measurement. In AlN eight defects' effects on one changed by 100% of their mean size, on average, in a cell of twice the area."], "members": [{"member": "180° wall on (10-10), the zigzag inversion boundary IDB*", "r²SCAN+rVV10": 162.7, "r²SCAN": 160.2, "PBEsol": 149.8, "LDA": 158.7, "HSE06": 155.6}, {"member": "180° wall on (11-20), the armchair inversion boundary", "r²SCAN+rVV10": 85.8, "r²SCAN": 85.3, "PBEsol": 78.9, "LDA": 83.7, "HSE06": 83.1}, {"member": "180° wall on (21-30), an IDB* with a kink every 2½ cells, whose step moves those kinks", "r²SCAN+rVV10": 56.0, "r²SCAN": 55.8, "PBEsol": 51.5, "LDA": 54.5, "HSE06": 54.3}, {"member": "180° wall on (31-40), an IDB* with a kink every 3½ cells, whose step moves those kinks", "r²SCAN+rVV10": 41.0, "r²SCAN": 41.7, "PBEsol": 37.7, "LDA": 39.9, "HSE06": 39.8}], "agreement": {"margin": 2.0, "all methods": {"on_each_member's_sign": {"agree": 4, "disagree": 0}, "on_each_pair's_order": {"agree": 6, "disagree": 0}}, "r²SCAN against r²SCAN+rVV10": {"on_each_member's_sign": {"agree": 4, "disagree": 0}, "on_each_pair's_order": {"agree": 6, "disagree": 0}, "mean_difference": -0.625, "mean_absolute_difference_as_percent_of_the_mean_size": 1.1, "mean_absolute_difference_in_changes_between_members_as_percent_of_their_mean_size": 2.5}, "PBEsol against r²SCAN+rVV10": {"on_each_member's_sign": {"agree": 4, "disagree": 0}, "on_each_pair's_order": {"agree": 6, "disagree": 0}, "mean_difference": -6.9, "mean_absolute_difference_as_percent_of_the_mean_size": 8.0, "mean_absolute_difference_in_changes_between_members_as_percent_of_their_mean_size": 7.9}, "LDA against r²SCAN+rVV10": {"on_each_member's_sign": {"agree": 4, "disagree": 0}, "on_each_pair's_order": {"agree": 6, "disagree": 0}, "mean_difference": -2.17, "mean_absolute_difference_as_percent_of_the_mean_size": 2.5, "mean_absolute_difference_in_changes_between_members_as_percent_of_their_mean_size": 2.4}, "HSE06 against r²SCAN+rVV10": {"on_each_member's_sign": {"agree": 4, "disagree": 0}, "on_each_pair's_order": {"agree": 6, "disagree": 0}, "mean_difference": -3.18, "mean_absolute_difference_as_percent_of_the_mean_size": 3.7, "mean_absolute_difference_in_changes_between_members_as_percent_of_their_mean_size": 4.7}}}]}